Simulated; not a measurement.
{"material": "amorphous As₂₀Ge₁₂Si₉Se₃₉.₅Te₁₉.₅", "family": "chalcogenide glasses", "design": {"Ge": 12, "As": 20, "Sb": 0, "Si": 9, "Ga": 0, "chalcogens": {"Se": 67, "Te": 33}}, "nominal_atomic_percent": {"As": 20, "Ge": 12, "Si": 9, "Se": 39.53, "Te": 19.47}, "method": "One small cell of this glass, which a learned potential quenched from the melt. r²SCAN-D3 in the DFT code relaxed the atoms without spin, in a cell whose volume the potential had set, and HSE06 was run on the result. A gap lies between a cell's highest filled and lowest empty levels at Γ. The gap without tail states leaves about four orbitals per hundred atoms out of each band. The formation energy is from the elements' crystals, with no correction. The quench is many orders of magnitude faster than any real melt's, and the glass has no hydrogen or pores, so a deposited film may be denser or lighter. This composition may crystallise or unmix when it is really melted. In tests r²SCAN-D3 lowered the potential's resting cells by 20 to 75 meV/atom, so the potential's structures are approximate.", "check_against_measurements": "None of these values has been checked against measurements.", "atoms_in_the_cell": {"As": 16, "Ge": 9, "Se": 31, "Si": 7, "Te": 15}, "shows_crystalline_order": false, "formation_energy_ev_per_atom": -0.111, "r2scan_gap_ev": 0.854, "r2scan_gap_without_tail_states_ev": 1.43, "hse06_gap_ev": 1.24, "hse06_gap_without_tail_states_ev": 1.901, "relaxation": {"converged": true, "steps": 23, "energy_change_ev": -2.169, "largest_force_left_ev_per_angstrom": 0.056}, "structure_from_the_learned_potential": {"cubic_cell_side_angstrom": 13.579, "positions_angstrom": {"As": [[4.767, 11.328, 7.474], [1.545, 12.4, 2.475], [3.078, 9.034, 9.202], [8.794, 5.358, 3.874], [7.093, 2.7, 2.302], [3.353, 5.493, 9.901], [10.3, 7.995, 11.509], [10.767, 6.737, 4.711], [5.611, 4.36, 10.176], [13.32, 4.324, 10.339], [13.102, 10.884, 11.781], [9.432, 10.676, 9.001], [13.351, 10.986, 3.582], [8.076, 10.833, 11.954], [2.417, 10.262, 1.51], [11.96, 0.594, 4.543]], "Ge": [[0.868, 5.808, 5.26], [8.203, 8.087, 2.404], [9.404, 12.9, 11.602], [12.92, 1.592, 12.525], [2.555, 3.959, 5.171], [9.749, 3.269, 6.405], [2.622, 12.836, 11.941], [3.989, 6.102, 13.354], [1.719, 0.378, 5.727]], "Se": [[12.133, 7.019, 12.742], [12.219, 3.472, 0.235], [8.139, 1.255, 12.195], [12.176, 3.121, 6.976], [10.394, 6.215, 8.447], [9.161, 1.383, 2.242], [7.314, 7.112, 4.526], [3.104, 10.662, 12.816], [5.121, 10.175, 9.58], [9.509, 4.46, 11.792], [4.381, 4.651, 3.752], [1.442, 2.131, 4.125], [11.379, 12.288, 3.149], [9.768, 9.63, 13.192], [0.137, 6.581, 7.416], [6.94, 11.683, 0.321], [12.593, 2.044, 10.224], [9.845, 0.613, 5.935], [3.475, 7.393, 11.391], [7.565, 12.044, 3.795], [5.85, 9.674, 6.052], [6.68, 2.096, 4.643], [10.553, 8.589, 3.24], [6.708, 12.804, 7.432], [10.078, 12.976, 9.318], [13.18, 12.99, 6.247], [7.122, 6.153, 9.639], [4.839, 7.568, 1.437], [8.835, 5.833, 1.549], [2.032, 5.445, 0.975], [8.74, 2.789, 8.64]], "Si": [[3.32, 6.347, 2.653], [8.322, 0.597, 4.194], [7.489, 11.257, 5.948], [6.326, 0.106, 13.003], [12.313, 4.973, 8.254], [11.742, 4.873, 12.052], [8.993, 4.821, 9.583]], "Te": [[3.926, 6.988, 7.839], [3.998, 3.209, 7.211], [1.773, 1.227, 13.408], [4.853, 0.209, 10.944], [3.204, 12.24, 4.496], [5.158, 1.132, 1.397], [11.773, 9.538, 9.845], [0.945, 12.242, 10.028], [5.746, 4.286, 12.805], [9.751, 10.242, 6.425], [13.485, 9.482, 1.396], [2.188, 7.857, 4.315], [2.634, 1.015, 8.081], [11.615, 12.875, 13.058], [12.588, 5.341, 3.475]]}}, "structure_relaxed_by_dft": {"cubic_cell_side_angstrom": 13.579, "positions_angstrom": {"As": [[4.469, 10.761, 7.531], [1.413, 12.262, 2.833], [3.146, 8.938, 8.544], [8.927, 5.313, 3.352], [7.105, 2.524, 2.154], [3.457, 5.377, 9.777], [10.49, 7.984, 11.694], [10.688, 6.439, 4.774], [5.7, 4.393, 10.256], [13.382, 4.278, 10.269], [13.169, 10.82, 11.763], [8.531, 11.635, 8.744], [13.221, 10.819, 3.854], [8.443, 10.641, 11.905], [2.21, 10.234, 1.682], [11.912, 0.623, 4.491]], "Ge": [[0.915, 5.925, 5.288], [8.175, 8.425, 2.815], [9.556, 12.889, 11.555], [13.017, 1.531, 12.334], [2.6, 4.035, 5.216], [9.708, 3.452, 6.271], [2.657, 12.811, 11.919], [3.803, 6.097, 13.346], [1.696, 0.507, 5.805]], "Se": [[12.383, 6.895, 12.689], [12.352, 3.363, 0.15], [8.124, 1.138, 12.162], [12.156, 3.234, 6.952], [10.42, 6.327, 8.517], [9.178, 1.224, 2.156], [7.354, 6.702, 4.479], [3.202, 10.848, 13.14], [5.006, 9.917, 9.684], [9.595, 4.402, 11.755], [4.347, 4.717, 3.752], [1.502, 2.189, 4.147], [11.334, 12.244, 3.234], [10.051, 9.646, 13.424], [0.122, 6.706, 7.403], [7.002, 11.425, 0.075], [12.603, 1.998, 10.053], [9.854, 0.766, 5.91], [3.265, 7.228, 11.351], [7.617, 12.001, 3.719], [5.844, 9.571, 5.92], [6.722, 2.107, 4.508], [10.452, 8.702, 4.02], [7.008, 12.898, 7.297], [10.236, 13.228, 9.317], [13.124, 13.098, 6.239], [7.164, 6.279, 9.94], [4.878, 7.498, 1.414], [9.013, 6.596, 1.365], [1.852, 5.668, 1.116], [8.525, 3.028, 8.445]], "Si": [[3.309, 6.475, 2.702], [8.342, 0.539, 4.152], [7.471, 11.183, 5.846], [6.334, 13.465, 12.881], [12.319, 5.053, 8.238], [11.815, 4.765, 11.974], [8.96, 4.92, 9.592]], "Te": [[4.142, 6.71, 7.615], [4.164, 3.1, 7.098], [1.814, 1.269, 13.303], [4.897, 0.02, 10.821], [3.179, 12.227, 4.776], [5.248, 0.717, 1.414], [11.657, 9.673, 9.993], [1.017, 12.089, 10.002], [5.252, 4.04, 12.775], [9.659, 10.283, 6.722], [13.26, 9.499, 1.599], [2.329, 7.989, 4.471], [2.244, 1.479, 8.138], [11.744, 12.864, 13.091], [12.719, 5.466, 3.448]]}}, "run_times": ["a learned potential's quench at 0.5 K/ps in LAMMPS, 4 melts to a run, 4 runs (400 atoms): 5,273 to 7,049 s each on 4 vCPUs (AMD EPYC).", "a learned potential's quench of 6 small cells in LAMMPS (81 atoms): 262 s on 4 vCPUs (AMD EPYC).", "r²SCAN-D3 relaxation, 6 runs (78 to 82 atoms): 150 to 410 s each on 16 vCPUs (Intel Xeon).", "r²SCAN-D3 single point, 6 runs (78 to 82 atoms): 10 to 32 s each on 16 vCPUs (AMD EPYC, Intel Xeon).", "HSE06 single point, 6 runs (78 to 82 atoms): 28 to 80 s each on 16 vCPUs (AMD EPYC, Intel Xeon)."]}